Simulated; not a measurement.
{"step": "CH2CCHCCH2* → CH2CCHCCH* + H*", "face": "Mo(111)", "method": "r²SCAN+rVV10 single points in two plane-wave PAW programs, our DFT code and VASP 6.6.1 (at 600 eV, mostly on its GW or hard potentials, with real-space projectors and from a rough start in RPBE), on a saddle and the minima on its two sides, as rev-vdW-DF2 made them from a learned potential's path. They share the slab of 84 atoms, the k-mesh and the smearing. Both values are without spin, so that they can be compared. rev-vdW-DF2 found no moment at the saddle, though r²SCAN may have a lower, magnetic state. The minima needn't be the lowest states of the reactants and products, and a star marks what is adsorbed. This tests the programs, and says nothing of the functional's own error.", "bonded": {"before": "C to 2 Mo (×3); C to 1 Mo; C to 4 Mo; H to 1 Mo", "top": "C to 2 Mo (×3); C to 1 Mo; C to 4 Mo; H to 1 Mo", "after": "C to 2 Mo (×3); C to 1 Mo; C to 4 Mo; H to 2 Mo"}, "top_above_the_minimum_before_it_eV": {"our DFT code": 0.122, "VASP": 0.121, "difference": "0.001 eV, 0.8% of their mean size"}, "top_above_the_minimum_after_it_eV": {"our DFT code": 0.298, "VASP": 0.297, "difference": "0.001 eV, 0.3% of their mean size"}, "run_times": ["r²SCAN+rVV10 single point on a slab in our DFT code, with a search for lower electronic states, 3 runs (94 atoms): 261 to 273 s each on 16 vCPUs (AMD EPYC, Intel Xeon)."]}